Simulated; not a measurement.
{"material": "Fm-3m Pt(111) on P6₃/m Si₃N₄(0001)", "family": "metals on semiconductors and insulators", "design": {"substrate": "Si3N4", "film": "Pt", "fit": 1}, "method": "One abrupt interface between two stoichiometric slabs in vacuum, at 0 K, with the film strained to the substrate. Indices are on the axes of each space group's standard setting. Each crystal was relaxed beforehand in r²SCAN+rVV10 in VASP. The learned potential PET-MAD ranked its faces and endings, and with D3 chose the arrangement, and but for magnetic metals and some other magnets set the film's thinning and inner displacements and each slab's far face, which DFT holds as they are. r²SCAN+rVV10 in our DFT code (PAW, 480 eV, dipole correction) relaxed up to 6 Å on each side of the interface, and the same atoms of each slab alone, for up to three pairs of endings. The values are those of the pair with the highest work of separation less the cost of its two cuts, which is the potential's less what the bare slabs gain in DFT. Band edges are those of the unstrained bulk crystals in HSE06, plus any spin–orbit shift from r²SCAN in VASP, lined up by the atoms' potentials in each slab's middle, and followed to the interface along any field there.", "check_against_measurements": {"summary": "The barriers were compared with published measurements on 249 pairs, whatever face was measured and with a pair's two barriers related by its measured gap, and were 0.45 eV off for electrons and 0.53 for holes (root mean square), with the largest misses on wide gaps. Their differences between two substrates under one metal beat predicting none, though for electrons only narrowly without the gaps of over 5 eV, but those between two metals on one substrate didn't: they were 0.44 eV off against 0.38, though 70% of those measured at 0.2 eV or more had the right sign. The works were compared with those of 62 pairs, mostly from liquid drops on ceramics or glass and then raised by 28% (the median by which the solid metals' calculated surface energies exceed their liquids' measured surface tensions), and were 0.76 J/m² too high on average, most of all on nitrides, SiC and diamond, and their differences were worse than predicting none (1.04 against 0.54 J/m²). The dipole is unchecked. Where two metals' barriers were calculated to differ by 0.65 eV or more, the measured difference was typically a third of that, so a ranking of metals is the calculation's, and may not hold in real contacts. The 25 electron barriers that were calculated at 0.6 eV or less, with 1.5 eV or more for holes, were 0.5 eV too low on average. About a fifth of the library was added after this comparison: most of its magnets, ordered alloys and semimetals, every crystal of over 24 atoms, and those with Pr, Nd or a noble gas. Eleven electron barriers with those metals, seven of them Cr's, were then 0.77 eV off, or 0.43 without Cr on BN, which was 2.2 eV too low. Three more were stopped unfinished.", "properties": {"electron barrier": {"bar": "missed, with an error in a change of substrate of 0.63 eV, against a bar of 0.40 and 1.31 for predicting no change", "least_change_taken_as_resolved": "0.65 eV"}, "hole barrier": {"bar": "missed, with an error in a change of substrate of 0.80 eV, against a bar of 0.40 and 1.71 for predicting no change", "least_change_taken_as_resolved": "0.8 eV"}}, "failed": {"a barrier's change between two metals on one substrate": "an error of 0.44 eV, against a bar of 0.40 and 0.38 for predicting no change", "work of separation": "an error in a change of 1.04 J/m², against a bar of 0.45 and 0.54 for predicting no change"}}, "known_limit": "Against measurements of liquid metals on crystals with a gap, this method's works of separation did worse than predicting no change. They are those of ideal, clean faces, and can be many times the measured ones, above all on diamond, SiC and nitrides.", "warnings": ["Nothing tests how far the two crystals would react in time, or whether this interface could be grown. Other faces, endings or oxygen contents can give very different values."], "substrate": {"formula": "Si3N4", "space_group": "P6_3/m", "lattice_lengths_A": [7.597, 7.597, 2.903], "face": "(0001)", "cells_in_the_ending": 1, "outer_planes_before_relaxing": "Si₃N₄, Si₃N₄ at 1.5 Å, Si₃N₄ at 2.9 Å", "on_the_relaxed_bare_face": "each element's outermost atom lies at a depth of 0.0 Å for N and 0.5 Å for Si", "hse06_gap_eV": 5.79, "r2scan_rvv10_gap_without_spin_orbit_coupling_eV": 4.97, "spin_orbit_coupling_included": false, "bare_ionisation_energy_eV": 6.82, "bare_electron_affinity_eV": 1.03}, "film": {"formula": "Pt", "space_group": "Fm-3m", "lattice_lengths_A": [3.935, 3.935, 3.935], "face": "(111)", "cells_in_the_ending": 1, "outer_planes_before_relaxing": "Pt, Pt at 2.3 Å", "note": "The lattice lengths are the unstrained crystal's, and the bare levels the strained film's.", "bare_work_function_eV": 5.74}, "fit": "7 cells of Pt(111) on 1 of Si₃N₄(0001), with [12-3] along [11-20], in 50.0 Å² and 133 atoms; the film is strained by +3.2% and +3.2% in the plane and −3.8% along its normal", "values": {"electron_barrier_eV": 4.65, "hole_barrier_eV": 1.14, "work_of_separation_J_per_m2": 3.27, "shortest_distance_across_A": 2.07, "interface_dipole_eV": 0.06}, "standard_errors": {}, "definitions": {"electron_barrier_eV": "The substrate's conduction edge less the Fermi level.", "hole_barrier_eV": "The Fermi level less the substrate's valence edge.", "work_of_separation_J_per_m2": "The energy to part the interface into two relaxed slabs, with the film still strained.", "shortest_distance_across_A": "The shortest distance between an atom of the substrate and one of the film.", "interface_dipole_eV": "How far joining raises the film's levels against the substrate's, from where a common vacuum level puts them."}, "search": ["the learned potential PET-MAD, with D3's dispersion, relaxed 32 placings, and has a work of separation of 3.20 J/m² for this one", "Si₃N₄ ends, before relaxing and in one cell of its face, in Si₃N₄, Si₃N₄ at 1.5 Å, Si₃N₄ at 2.9 Å"], "other_endings": [], "bonding": "shortest distance across 2.07 Å (Pt–N, the film's atom first); contacts within 1.17 times their covalent radii and 0.7 Å of both atoms' shortest: Pt–N 8.0 per nm² at 2.07–2.10 Å, Pt–Si 6.0 per nm² at 2.30–2.31 Å", "structure": {"cell_A": [[7.597, 0.0, 0.0], [-3.799, 6.579, 0.0], [0.0, 0.0, 44.8]], "symbols": "Si Si Si N N N N Si Si Si N N N N Si Si Si N N N N Si Si Si N N N N Si Si Si N N N N Si Si Si N N N N Si Si Si N N N N Si Si Si N N N N Si Si Si N N N N Si Si Si N N N N Si Si Si N N N N Si Si Si N N N N Si Si Si N N N N Pt Pt Pt Pt Pt Pt Pt Pt Pt Pt Pt Pt Pt Pt Pt Pt Pt Pt Pt Pt Pt Pt Pt Pt Pt Pt Pt Pt Pt Pt Pt Pt Pt Pt Pt Pt Pt Pt Pt Pt Pt Pt", "substrate_atoms": 91, "positions_from_the_learned_potential_A": [[0.04, 2.71, 7.56], [-1.48, 5.19, 7.56], [1.43, 5.27, 7.56], [-0.0, 4.39, 7.1], [1.41, 1.93, 7.3], [4.76, 4.4, 7.29], [5.22, 0.26, 7.29], [3.98, 3.91, 8.7], [5.19, 1.18, 8.69], [2.23, 1.5, 8.7], [3.8, 2.19, 8.75], [2.34, 4.55, 8.79], [-1.04, 2.27, 8.79], [-1.32, 6.34, 8.79], [-0.19, 2.65, 10.27], [-1.41, 5.41, 10.27], [1.59, 5.1, 10.27], [-0.0, 4.39, 10.21], [1.38, 1.91, 10.22], [4.76, 4.43, 10.22], [5.25, 0.24, 10.21], [4.01, 3.91, 11.68], [5.18, 1.16, 11.68], [2.21, 1.52, 11.68], [3.8, 2.19, 11.68], [2.42, 4.6, 11.69], [-1.02, 2.19, 11.69], [-1.39, 6.37, 11.69], [-0.22, 2.67, 13.13], [-1.38, 5.43, 13.13], [1.59, 5.06, 13.13], [-0.0, 4.39, 13.13], [1.37, 1.97, 13.13], [4.82, 4.41, 13.13], [5.2, 0.2, 13.13], [4.01, 3.91, 14.59], [5.18, 1.15, 14.59], [2.21, 1.52, 14.59], [3.8, 2.19, 14.59], [2.43, 4.61, 14.59], [-1.02, 2.17, 14.59], [-1.41, 6.38, 14.59], [-0.22, 2.67, 16.04], [-1.38, 5.43, 16.04], [1.59, 5.06, 16.04], [-0.0, 4.39, 16.04], [1.37, 1.97, 16.04], [4.82, 4.41, 16.04], [5.2, 0.2, 16.04], [4.01, 3.91, 17.49], [5.18, 1.15, 17.49], [2.21, 1.52, 17.49], [3.8, 2.19, 17.49], [2.43, 4.61, 17.49], [-1.02, 2.17, 17.49], [-1.41, 6.38, 17.49], [-0.22, 2.67, 18.94], [-1.38, 5.43, 18.94], [1.59, 5.06, 18.94], [-0.0, 4.39, 18.94], [1.37, 1.97, 18.94], [4.82, 4.41, 18.94], [5.2, 0.2, 18.94], [4.0, 3.91, 20.39], [5.18, 1.16, 20.39], [2.21, 1.51, 20.39], [3.8, 2.19, 20.37], [2.42, 4.61, 20.39], [-1.01, 2.18, 20.39], [-1.4, 6.37, 20.39], [-0.19, 2.66, 21.84], [-1.4, 5.41, 21.84], [1.59, 5.09, 21.84], [0.0, 4.38, 21.89], [1.39, 1.96, 21.82], [4.8, 4.4, 21.82], [5.21, 0.22, 21.82], [3.99, 3.89, 23.29], [5.17, 1.18, 23.29], [2.24, 1.51, 23.29], [3.8, 2.19, 23.25], [2.44, 4.65, 23.28], [-0.98, 2.14, 23.28], [-1.45, 6.36, 23.28], [-0.16, 2.6, 24.72], [-1.47, 5.42, 24.72], [1.63, 5.14, 24.72], [0.0, 4.38, 24.82], [1.47, 2.14, 24.65], [4.92, 4.24, 24.65], [5.01, 0.2, 24.65], [2.72, 0.93, 37.7], [-0.54, 5.94, 35.51], [2.17, 2.5, 33.34], [2.72, 0.96, 31.16], [-0.5, 6.0, 29.02], [4.5, 0.74, 26.59], [0.54, 2.81, 37.7], [1.09, 1.25, 35.51], [0.0, 4.38, 33.34], [0.53, 2.81, 31.19], [1.08, 1.24, 28.99], [2.18, 2.31, 26.59], [3.8, 6.57, 37.7], [4.34, 5.0, 35.51], [-0.54, 1.56, 33.34], [3.8, 6.57, 31.17], [4.34, 5.01, 28.99], [-2.08, 6.25, 26.77], [-1.63, 4.69, 37.7], [-1.08, 3.12, 35.51], [-2.17, 6.26, 33.34], [-1.62, 4.7, 31.19], [-1.15, 3.14, 29.02], [0.0, 4.38, 26.94], [5.43, 1.87, 37.7], [5.97, 0.31, 35.51], [4.88, 3.44, 33.34], [5.4, 1.87, 31.16], [5.98, 0.3, 28.99], [-0.57, 1.65, 26.77], [1.09, 5.63, 37.7], [1.63, 4.06, 35.51], [4.34, 0.62, 33.34], [1.09, 5.62, 31.19], [1.65, 4.0, 29.02], [2.65, 5.26, 26.78], [3.26, 3.75, 37.7], [3.8, 2.19, 35.51], [2.71, 5.32, 33.34], [3.28, 3.73, 31.16], [3.8, 2.19, 28.78], [4.7, 3.53, 26.59]], "relaxed_positions_A": [[0.04, 2.71, 7.56], [-1.48, 5.19, 7.56], [1.43, 5.27, 7.56], [-0.0, 4.39, 7.1], [1.41, 1.93, 7.3], [4.76, 4.4, 7.29], [5.22, 0.26, 7.29], [3.98, 3.91, 8.7], [5.19, 1.18, 8.69], [2.23, 1.5, 8.7], [3.8, 2.19, 8.75], [2.34, 4.55, 8.79], [-1.04, 2.27, 8.79], [-1.32, 6.34, 8.79], [-0.19, 2.65, 10.27], [-1.41, 5.41, 10.27], [1.59, 5.1, 10.27], [-0.0, 4.39, 10.21], [1.38, 1.91, 10.22], [4.76, 4.43, 10.22], [5.25, 0.24, 10.21], [4.01, 3.91, 11.68], [5.18, 1.16, 11.68], [2.21, 1.52, 11.68], [3.8, 2.19, 11.68], [2.42, 4.6, 11.69], [-1.02, 2.19, 11.69], [-1.39, 6.37, 11.69], [-0.22, 2.67, 13.13], [-1.38, 5.43, 13.13], [1.59, 5.06, 13.13], [0.0, 4.39, 13.13], [1.37, 1.97, 13.13], [4.82, 4.41, 13.13], [5.2, 0.2, 13.13], [4.01, 3.91, 14.59], [5.18, 1.15, 14.59], [2.21, 1.52, 14.59], [3.8, 2.19, 14.59], [2.43, 4.61, 14.59], [-1.02, 2.17, 14.59], [-1.41, 6.38, 14.59], [-0.22, 2.67, 16.04], [-1.38, 5.43, 16.04], [1.59, 5.06, 16.04], [0.0, 4.39, 16.04], [1.37, 1.97, 16.04], [4.82, 4.41, 16.04], [5.2, 0.2, 16.04], [4.01, 3.91, 17.49], [5.18, 1.15, 17.49], [2.21, 1.52, 17.49], [3.8, 2.19, 17.49], [2.43, 4.61, 17.49], [-1.02, 2.17, 17.49], [-1.41, 6.38, 17.49], [-0.22, 2.67, 18.94], [-1.38, 5.43, 18.94], [1.59, 5.06, 18.94], [0.0, 4.39, 18.94], [1.37, 1.97, 18.94], [4.82, 4.41, 18.94], [5.2, 0.2, 18.94], [4.0, 3.91, 20.39], [5.18, 1.16, 20.39], [2.21, 1.51, 20.39], [3.8, 2.19, 20.37], [2.42, 4.61, 20.39], [-1.01, 2.18, 20.4], [-1.4, 6.37, 20.4], [-0.19, 2.66, 21.85], [-1.4, 5.41, 21.85], [1.59, 5.09, 21.85], [0.0, 4.39, 21.91], [1.39, 1.96, 21.84], [4.81, 4.39, 21.84], [5.2, 0.22, 21.84], [3.99, 3.88, 23.3], [5.17, 1.18, 23.3], [2.24, 1.52, 23.3], [3.8, 2.19, 23.26], [2.45, 4.66, 23.29], [-0.99, 2.13, 23.29], [-1.46, 6.37, 23.3], [-0.16, 2.59, 24.74], [-1.47, 5.42, 24.74], [1.64, 5.14, 24.74], [0.0, 4.39, 24.84], [1.47, 2.16, 24.67], [4.93, 4.22, 24.67], [5.0, 0.19, 24.67], [2.71, 0.94, 37.69], [-0.55, 5.95, 35.49], [2.17, 2.5, 33.33], [2.73, 0.97, 31.16], [-0.49, 6.01, 29.02], [4.49, 0.71, 26.61], [0.54, 2.82, 37.69], [1.08, 1.25, 35.49], [-0.01, 4.38, 33.33], [0.51, 2.81, 31.19], [1.06, 1.25, 29.0], [2.18, 2.33, 26.6], [3.79, 6.58, 37.69], [4.34, 5.01, 35.49], [-0.55, 1.56, 33.33], [3.79, 6.58, 31.17], [4.35, 5.03, 29.0], [-2.07, 6.28, 26.79], [-1.63, 4.7, 37.69], [-1.09, 3.13, 35.49], [-2.18, 6.26, 33.33], [-1.62, 4.72, 31.19], [-1.17, 3.16, 29.02], [0.01, 4.38, 26.94], [5.42, 1.88, 37.69], [5.96, 0.31, 35.49], [4.88, 3.44, 33.33], [5.39, 1.88, 31.16], [5.98, 0.29, 29.0], [-0.6, 1.64, 26.79], [1.08, 5.64, 37.69], [1.62, 4.07, 35.49], [4.34, 0.62, 33.33], [1.1, 5.61, 31.19], [1.65, 3.99, 29.03], [2.68, 5.23, 26.79], [3.25, 3.76, 37.69], [3.79, 2.19, 35.49], [2.71, 5.32, 33.33], [3.27, 3.73, 31.16], [3.8, 2.19, 28.82], [4.74, 3.52, 26.6]], "largest_force_eV_per_A": 0.045}, "run_times": ["structure search with the learned potential PET-MAD and D3 (133 atoms): 414 s on 16 vCPUs (AMD EPYC).", "r²SCAN+rVV10 potentials and edges of a bulk crystal in our DFT code (14 atoms): 7 s on 16 vCPUs (AMD EPYC).", "HSE06 band edges of a bulk crystal in our DFT code (14 atoms): 12 s on 16 vCPUs (AMD EPYC).", "r²SCAN+rVV10 relaxation of a slab in our DFT code, 3 runs (42 to 133 atoms): 70 to 491 s each on 16 vCPUs (AMD EPYC).", "r²SCAN+rVV10 single point of a slab in our DFT code, 3 runs (42 to 133 atoms): 58 to 449 s each on 16 vCPUs (AMD EPYC)."]}